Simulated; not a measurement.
{"material": "Fm-3m PbSe(100) on P6₃/mmc LiO(10-12)", "family": "junctions of semiconductors and insulators", "design": {"substrate": "LiO", "film": "PbSe", "fit": 1}, "method": "One abrupt interface between two stoichiometric slabs in vacuum, at 0 K, with the film strained to the substrate. Indices are on the axes of each space group's standard setting. Each crystal was relaxed beforehand in r²SCAN+rVV10 in VASP. The learned potential PET-MAD ranked its faces and endings, and with D3 chose the arrangement, and but for magnetic metals and some other magnets set the film's thinning and inner displacements and each slab's far face, which DFT holds as they are. r²SCAN+rVV10 in our DFT code (PAW, 480 eV, dipole correction) relaxed up to 6 Å on each side of the interface, and the same atoms of each slab alone, for up to three pairs of endings. The values are those of the pair with the highest work of separation less the cost of its two cuts, which is the potential's less what the bare slabs gain in DFT. Band edges are those of the unstrained bulk crystals in HSE06, plus any spin–orbit shift, lined up by the atoms' potentials in each slab's middle, and followed to the interface along any field there. The spin–orbit shifts of PbSe are HSE06's own, on that build. They're how far the whole zone's edges move, against the mean potential, when the coupling is turned on.", "check_against_measurements": {"summary": "The valence offsets were compared with published measurements on 103 pairs, whatever face was measured, and the conduction offsets on 40, many of them derived from measured gaps. They were 0.91 and 0.93 eV off (root mean square). Half of the valence offsets were within 0.38 eV, but 19 missed by over 1 eV, and the worst by 3.9 eV. Sorted afterwards, those with a face that is said to be made neutral by a partly filled plane, or with a warning of a field, did no better than predicting no change, and those with a gap of over 6 eV were about 1.2 eV off. The work and the dipole are unchecked. About a fifth of the library was added after this comparison: most of its magnets, ordered alloys and semimetals, every crystal of over 24 atoms, and those with Pr, Nd or a noble gas.", "properties": {"valence offset": {"bar": "missed, with a mean error in a change of 0.92 eV, against a bar of 0.35 and 1.76 for predicting no change", "least_change_taken_as_resolved": "0.95 eV"}, "conduction offset": {"bar": "missed, with a mean error in a change of 0.70 eV, against a bar of 0.35 and 1.42 for predicting no change", "least_change_taken_as_resolved": "0.95 eV"}}}, "known_limit": "Our DFT code often warns that a k-mesh, which is shifted off Γ, lacks the crystal's symmetry. For 107 bulk crystals with that warning, the HSE06 gaps were within 0.1 eV of VASP's. Its effect on the slabs is untested.", "warnings": ["Nothing tests how far the two crystals would react in time, or whether this interface could be grown. Other faces, endings or oxygen contents can give very different values."], "caution": "Some of these results are doubtful; see the notes after them.", "substrate": {"formula": "LiO", "space_group": "P6_3/mmc", "lattice_lengths_A": [3.1, 3.1, 7.562], "face": "(10-12)", "cells_in_the_ending": 1, "outer_planes_before_relaxing": "O, LiO at 0.6 Å, Li₂O at 0.8 Å, Li at 1.2 Å", "on_the_relaxed_bare_face": "each element's outermost atom lies at a depth of 0.0 Å for O and 0.2 Å for Li", "hse06_gap_eV": 4.36, "r2scan_rvv10_gap_without_spin_orbit_coupling_eV": 2.72, "spin_orbit_coupling_included": false, "bare_ionisation_energy_eV": 6.3, "bare_electron_affinity_eV": 1.94}, "film": {"formula": "PbSe", "space_group": "Fm-3m", "lattice_lengths_A": [6.145, 6.145, 6.145], "face": "(100)", "cells_in_the_ending": 1, "outer_planes_before_relaxing": "PbSe, PbSe at 3.1 Å", "on_the_relaxed_bare_face": "each element's outermost atom lies at a depth of 0.0 Å for Se and 0.1 Å for Pb", "note": "The lattice lengths are the unstrained crystal's, and the bare levels the strained film's.", "hse06_gap_eV": 0.15, "r2scan_rvv10_gap_without_spin_orbit_coupling_eV": 0.57, "spin_orbit_coupling_included": true, "bare_ionisation_energy_eV": 4.55, "bare_electron_affinity_eV": 4.4}, "fit": "3 cells of PbSe(100) on 2 of LiO(10-12), with [001] along [1-210], in 57.5 Å² and 176 atoms; the film is strained by +0.9% and +0.6% in the plane and +0.0% along its normal", "values": {"valence_offset_eV": 2.16, "conduction_offset_eV": -2.05, "work_of_separation_J_per_m2": 0.69, "shortest_distance_across_A": 2.45, "interface_dipole_eV": 0.41, "alignment": "straddling (type I), with the lower conduction edge in PbSe and the higher valence edge in PbSe"}, "standard_errors": {}, "definitions": {"valence_offset_eV": "The film's valence edge less the substrate's.", "conduction_offset_eV": "The film's conduction edge less the substrate's.", "work_of_separation_J_per_m2": "The energy to part the interface into two relaxed slabs, with the film still strained.", "shortest_distance_across_A": "The shortest distance between an atom of the substrate and one of the film.", "interface_dipole_eV": "How far joining raises the film's levels against the substrate's, from where a common vacuum level puts them."}, "search": ["the learned potential PET-MAD, with D3's dispersion, relaxed 32 placings of 2 pairs of endings, and has a work of separation of 0.81 J/m² for this one", "LiO ends, before relaxing and in one cell of its face, in O, LiO at 0.6 Å, Li₂O at 0.8 Å, Li at 1.2 Å", "PbSe ends, before relaxing and in one cell of its face, in PbSe, PbSe at 3.1 Å"], "other_endings": ["in the same DFT with LiO ending in LiO, Li at 0.4 Å, O at 1.2 Å, O at 1.7 Å (the cut goes through a plane of Li₂O₂, and leaves it partly filled, with LiO), which ranks 0.32 J/m² behind: valence offset +1.18 eV, conduction offset −3.03 eV, dipole +0.98 eV and work of separation 0.41 J/m², with a bare ionisation energy of 4.76 eV for LiO and Se–Li nearest across (its joined cell's furthest atom, of Li, moved 0.51 Å)"], "bonding": "shortest distance across 2.45 Å (Pb–O, the film's atom first); contacts within 1.17 times their covalent radii and 0.7 Å of both atoms' shortest: Pb–O 3.5 per nm² at 2.45–2.47 Å, Se–Li 3.5 per nm² at 2.66–2.72 Å, Pb–Li 3.5 per nm² at 3.08–3.13 Å", "structure": {"cell_A": [[-6.201, 0.0, 0.0], [-3.1, -9.275, 0.0], [0.0, 0.0, 53.76]], "symbols": "O Li O Li Li O Li O O Li O Li Li O Li O O Li O Li Li O Li O O Li O Li Li O Li O O Li O Li Li O Li O O Li O Li Li O Li O O Li O Li Li O Li O O Li O Li Li O Li O O Li O Li Li O Li O O Li O Li Li O Li O O Li O Li Li O Li O O Li O Li Li O Li O O Li O Li Li O Li O O Li O Li Li O Li O O Li O Li Li O Li O O Li O Li Li O Li O Pb Se Pb Se Pb Se Pb Se Pb Se Pb Se Pb Se Pb Se Pb Se Pb Se Pb Se Pb Se Pb Se Pb Se Pb Se Pb Se Pb Se Pb Se Pb Se Pb Se Pb Se Pb Se Pb Se Pb Se", "substrate_atoms": 128, "positions_from_the_learned_potential_A": [[-3.1, -8.12, 6.66], [-4.64, -4.01, 6.88], [-6.19, -3.04, 7.15], [-4.66, -1.4, 7.31], [-3.1, -6.48, 7.58], [-3.1, -0.16, 7.42], [-4.65, -8.33, 7.54], [-6.19, -4.37, 7.92], [-4.65, -6.6, 8.74], [-3.1, -2.64, 9.05], [-4.65, -1.52, 9.39], [-3.11, -0.05, 9.43], [-4.65, -4.73, 9.52], [-4.65, -7.88, 9.56], [-6.2, -6.79, 9.91], [-4.65, -2.79, 10.24], [-3.1, -5.08, 10.86], [-4.65, -1.08, 11.28], [-6.2, -9.21, 11.57], [-4.65, -7.77, 11.65], [-3.1, -3.14, 11.65], [-3.1, -6.34, 11.73], [-4.65, -5.2, 12.01], [-6.2, -1.19, 12.46], [-4.65, -3.53, 13.03], [-3.1, -8.8, 13.47], [-4.65, -7.65, 13.76], [-3.1, -6.22, 13.84], [-4.65, -1.58, 13.84], [-4.65, -4.79, 13.92], [-6.2, -3.64, 14.2], [-4.65, -8.91, 14.65], [-3.1, -1.98, 15.22], [-4.65, -7.24, 15.66], [-6.2, -6.1, 15.95], [-4.65, -4.66, 16.03], [-3.1, -0.03, 16.03], [-3.1, -3.23, 16.11], [-4.65, -2.09, 16.39], [-6.2, -7.35, 16.84], [-4.65, -0.42, 17.41], [-3.1, -5.69, 17.85], [-4.65, -4.54, 18.14], [-3.1, -3.11, 18.22], [-4.65, -7.75, 18.22], [-4.65, -1.68, 18.3], [-6.2, -0.53, 18.58], [-4.65, -5.79, 19.03], [-3.09, -8.1, 19.61], [-4.63, -4.11, 19.98], [-6.2, -3.01, 20.28], [-4.63, -1.52, 20.38], [-3.1, -6.17, 20.45], [-3.1, -0.11, 20.45], [-4.65, -8.22, 20.75], [-6.2, -4.27, 21.13], [-4.63, -6.53, 21.88], [-3.11, -2.52, 22.36], [-4.67, -1.37, 22.45], [-3.1, -0.07, 22.47], [-4.72, -4.49, 22.39], [-4.66, -7.87, 22.62], [-6.17, -6.79, 23.02], [-4.77, -2.68, 23.22], [-6.2, -8.12, 6.66], [-1.54, -4.01, 6.88], [-3.09, -3.04, 7.15], [-1.56, -1.4, 7.31], [-6.2, -6.48, 7.58], [-6.2, -0.16, 7.42], [-7.75, -8.33, 7.54], [-3.09, -4.37, 7.92], [-7.75, -6.6, 8.74], [-6.2, -2.64, 9.05], [-1.55, -1.52, 9.39], [-6.21, -0.05, 9.43], [-7.75, -4.73, 9.52], [-7.75, -7.88, 9.56], [-3.1, -6.79, 9.91], [-1.55, -2.79, 10.24], [-6.2, -5.08, 10.86], [-1.55, -1.08, 11.28], [-3.1, -9.21, 11.57], [-7.75, -7.77, 11.65], [-6.2, -3.14, 11.65], [-6.2, -6.34, 11.73], [-7.75, -5.2, 12.01], [-3.1, -1.19, 12.46], [-1.55, -3.53, 13.03], [-6.2, -8.8, 13.47], [-7.75, -7.65, 13.76], [-6.2, -6.22, 13.84], [-1.55, -1.58, 13.84], [-7.75, -4.79, 13.92], [-3.1, -3.64, 14.2], [-7.75, -8.91, 14.65], [-6.2, -1.98, 15.22], [-7.75, -7.24, 15.66], [-3.1, -6.1, 15.95], [-7.75, -4.66, 16.03], [-6.2, -0.03, 16.03], [-6.2, -3.23, 16.11], [-1.55, -2.09, 16.39], [-3.1, -7.35, 16.84], [-1.55, -0.42, 17.41], [-6.2, -5.69, 17.85], [-1.55, -4.54, 18.14], [-6.2, -3.11, 18.22], [-7.75, -7.75, 18.22], [-1.55, -1.68, 18.3], [-3.1, -0.53, 18.58], [-7.75, -5.79, 19.03], [-6.2, -8.11, 19.61], [-1.57, -4.11, 19.98], [-3.1, -2.99, 20.37], [-1.59, -1.53, 20.38], [-6.2, -6.15, 20.37], [-6.2, -0.1, 20.44], [-7.74, -8.22, 20.76], [-3.1, -4.24, 21.25], [-7.74, -6.52, 21.9], [-6.21, -2.51, 22.08], [-1.53, -1.39, 22.45], [-6.21, -0.06, 22.43], [-7.69, -4.5, 22.38], [-7.71, -7.86, 22.63], [-3.09, -6.99, 23.15], [-1.45, -2.69, 23.22], [-3.2, -1.8, 47.06], [-6.29, -1.82, 47.1], [-6.29, -1.81, 44.21], [-3.19, -1.82, 44.19], [-3.19, -1.8, 41.0], [-6.29, -1.8, 41.0], [-6.29, -1.8, 37.93], [-3.19, -1.8, 37.93], [-3.19, -1.8, 34.85], [-6.29, -1.8, 34.85], [-6.29, -1.8, 31.78], [-3.19, -1.8, 31.78], [-3.18, -1.77, 28.64], [-6.28, -1.85, 28.73], [-6.22, -2.12, 25.1], [-3.16, -1.76, 25.85], [-6.3, -4.89, 47.06], [-3.19, -4.91, 47.1], [-3.19, -4.9, 44.21], [-6.29, -4.91, 44.19], [-6.29, -4.9, 41.0], [-3.19, -4.9, 41.0], [-3.19, -4.9, 37.93], [-6.29, -4.9, 37.93], [-6.29, -4.9, 34.85], [-3.19, -4.9, 34.85], [-3.19, -4.9, 31.78], [-6.29, -4.9, 31.78], [-6.27, -4.8, 28.7], [-3.22, -4.91, 28.65], [-3.2, -4.84, 25.78], [-6.11, -5.01, 25.14], [-3.2, -7.98, 47.06], [-6.29, -8.0, 47.1], [-6.29, -7.99, 44.21], [-3.19, -8.0, 44.19], [-3.19, -7.99, 41.0], [-6.29, -7.99, 41.0], [-6.29, -7.99, 37.93], [-3.19, -7.99, 37.93], [-3.19, -7.99, 34.85], [-6.29, -7.99, 34.85], [-6.29, -7.99, 31.78], [-3.19, -7.99, 31.78], [-3.19, -8.09, 28.58], [-6.28, -7.94, 28.69], [-6.36, -8.19, 25.84], [-3.1, -7.87, 25.7]], "relaxed_positions_A": [[-3.1, -8.12, 6.66], [-4.64, -4.01, 6.88], [-6.19, -3.04, 7.15], [-4.66, -1.4, 7.31], [-3.1, -6.48, 7.58], [-3.1, -0.16, 7.42], [-4.65, -8.33, 7.54], [-6.19, -4.37, 7.92], [-4.65, -6.6, 8.74], [-3.1, -2.64, 9.05], [-4.65, -1.52, 9.39], [-3.11, -0.05, 9.43], [-4.65, -4.73, 9.52], [-4.65, -7.88, 9.56], [-6.2, -6.79, 9.91], [-4.65, -2.79, 10.24], [-3.1, -5.08, 10.86], [-4.65, -1.08, 11.28], [-6.2, -9.21, 11.57], [-4.65, -7.77, 11.65], [-3.1, -3.14, 11.65], [-3.1, -6.34, 11.73], [-4.65, -5.2, 12.01], [-6.2, -1.19, 12.46], [-4.65, -3.53, 13.03], [-3.1, -8.8, 13.47], [-4.65, -7.65, 13.76], [-3.1, -6.22, 13.84], [-4.65, -1.58, 13.84], [-4.65, -4.79, 13.92], [-6.2, -3.64, 14.2], [-4.65, -8.91, 14.65], [-3.1, -1.98, 15.22], [-4.65, -7.24, 15.66], [-6.2, -6.1, 15.95], [-4.65, -4.66, 16.03], [-3.1, -0.03, 16.03], [-3.1, -3.23, 16.11], [-4.65, -2.09, 16.39], [-6.2, -7.35, 16.84], [-4.65, -0.42, 17.41], [-3.1, -5.69, 17.85], [-4.65, -4.54, 18.14], [-3.1, -3.11, 18.22], [-4.65, -7.75, 18.22], [-4.65, -1.68, 18.3], [-6.2, -0.53, 18.58], [-4.65, -5.79, 19.02], [-3.1, -8.1, 19.61], [-4.63, -4.12, 20.0], [-6.2, -3.02, 20.28], [-4.62, -1.54, 20.42], [-3.1, -6.18, 20.5], [-3.1, -0.11, 20.45], [-4.65, -8.23, 20.77], [-6.2, -4.28, 21.14], [-4.64, -6.53, 21.91], [-3.11, -2.54, 22.41], [-4.68, -1.39, 22.46], [-3.1, -0.09, 22.51], [-4.73, -4.51, 22.44], [-4.67, -7.88, 22.63], [-6.19, -6.8, 23.07], [-4.78, -2.69, 23.24], [-6.2, -8.12, 6.66], [-1.54, -4.01, 6.88], [-3.09, -3.04, 7.15], [-1.56, -1.4, 7.31], [-6.2, -6.48, 7.58], [-6.2, -0.16, 7.42], [-7.75, -8.33, 7.54], [-3.09, -4.37, 7.92], [-7.75, -6.6, 8.74], [-6.2, -2.64, 9.05], [-1.55, -1.52, 9.39], [-6.21, -0.05, 9.43], [-7.75, -4.73, 9.52], [-7.75, -7.88, 9.56], [-3.1, -6.79, 9.91], [-1.55, -2.79, 10.24], [-6.2, -5.08, 10.86], [-1.55, -1.08, 11.28], [-3.1, -9.21, 11.57], [-7.75, -7.77, 11.65], [-6.2, -3.14, 11.65], [-6.2, -6.34, 11.73], [-7.75, -5.2, 12.01], [-3.1, -1.19, 12.46], [-1.55, -3.53, 13.03], [-6.2, -8.8, 13.47], [-7.75, -7.65, 13.76], [-6.2, -6.22, 13.84], [-1.55, -1.58, 13.84], [-7.75, -4.79, 13.92], [-3.1, -3.64, 14.2], [-7.75, -8.91, 14.65], [-6.2, -1.98, 15.22], [-7.75, -7.24, 15.66], [-3.1, -6.1, 15.95], [-7.75, -4.66, 16.03], [-6.2, -0.03, 16.03], [-6.2, -3.23, 16.11], [-1.55, -2.09, 16.39], [-3.1, -7.35, 16.84], [-1.55, -0.42, 17.41], [-6.2, -5.69, 17.85], [-1.55, -4.54, 18.14], [-6.2, -3.11, 18.22], [-7.75, -7.75, 18.22], [-1.55, -1.68, 18.3], [-3.1, -0.53, 18.58], [-7.76, -5.79, 19.02], [-6.2, -8.12, 19.61], [-1.58, -4.13, 20.0], [-3.1, -3.0, 20.38], [-1.59, -1.54, 20.41], [-6.2, -6.17, 20.41], [-6.2, -0.1, 20.45], [-7.75, -8.23, 20.77], [-3.1, -4.25, 21.26], [-7.75, -6.54, 21.91], [-6.21, -2.52, 22.1], [-1.53, -1.39, 22.46], [-6.2, -0.08, 22.48], [-7.68, -4.51, 22.45], [-7.72, -7.88, 22.64], [-3.1, -7.02, 23.2], [-1.45, -2.69, 23.24], [-3.17, -1.81, 47.06], [-6.25, -1.82, 47.1], [-6.25, -1.82, 44.22], [-3.15, -1.82, 44.2], [-3.16, -1.81, 41.0], [-6.26, -1.81, 41.0], [-6.26, -1.81, 37.93], [-3.16, -1.81, 37.93], [-3.16, -1.81, 34.86], [-6.26, -1.81, 34.86], [-6.26, -1.81, 31.78], [-3.16, -1.81, 31.78], [-3.15, -1.82, 28.67], [-6.25, -1.88, 28.72], [-6.23, -2.14, 25.16], [-3.13, -1.81, 25.86], [-6.27, -4.9, 47.06], [-3.15, -4.92, 47.1], [-3.15, -4.91, 44.22], [-6.25, -4.92, 44.2], [-6.26, -4.9, 41.0], [-3.16, -4.9, 41.0], [-3.16, -4.9, 37.93], [-6.26, -4.9, 37.93], [-6.26, -4.9, 34.86], [-3.16, -4.9, 34.86], [-3.16, -4.9, 31.78], [-6.26, -4.9, 31.78], [-6.26, -4.84, 28.75], [-3.15, -4.95, 28.63], [-3.14, -4.91, 25.79], [-6.22, -5.04, 25.14], [-3.17, -7.99, 47.06], [-6.25, -8.01, 47.1], [-6.25, -8.0, 44.22], [-3.15, -8.01, 44.2], [-3.16, -7.99, 41.0], [-6.26, -7.99, 41.0], [-6.26, -7.99, 37.93], [-3.16, -7.99, 37.93], [-3.16, -7.99, 34.86], [-6.26, -7.99, 34.86], [-6.26, -7.99, 31.78], [-3.16, -7.99, 31.78], [-3.16, -8.14, 28.63], [-6.25, -7.97, 28.7], [-6.31, -8.24, 25.85], [-3.12, -7.93, 25.71]], "largest_force_eV_per_A": 0.057}, "notes_on_the_results": {"warnings": ["Spin–orbit coupling may close or invert PbSe's gap, so its edges may be out by a few tenths of an eV.", "The comparison with measurements had no search of the whole zone, and took every spin–orbit shift from r²SCAN, so it doesn't test how the edges of PbSe are found here."]}, "run_times": ["structure search with the learned potential PET-MAD and D3 (176 atoms): 471 s on 16 vCPUs (AMD EPYC).", "r²SCAN+rVV10 potentials and edges of a bulk crystal in our DFT code, 2 runs (2 to 8 atoms): 4 s each on 16 vCPUs (AMD EPYC).", "HSE06 band edges of a bulk crystal in our DFT code, 2 runs (2 to 8 atoms): 3 to 6 s each on 16 vCPUs (AMD EPYC).", "r²SCAN+rVV10 relaxation of a slab in our DFT code, 5 runs (48 to 176 atoms): 137 to 438 s each on 16 vCPUs (AMD EPYC, Intel Xeon).", "r²SCAN+rVV10 single point of a slab in our DFT code, 5 runs (48 to 176 atoms): 25 to 134 s each on 16 vCPUs (AMD EPYC, Intel Xeon).", "HSE06 band edges of LiO, at listed points and over the zone, in our DFT code (8 atoms): 9 s on 16 vCPUs (Intel Xeon).", "HSE06 band edges of PbSe, at listed points and over the zone, in our DFT code (2 atoms): 9 s on 16 vCPUs (Intel Xeon).", "HSE06 band edges of PbSe over the zone, without and with spin–orbit coupling, each started from r²SCAN, in our DFT code (2 atoms): 41 s on 16 vCPUs (Intel Xeon)."]}